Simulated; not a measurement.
{"material": "Fm-3m MgO(100) on P6₃/m LaBr₃(10-11)", "family": "junctions of semiconductors and insulators", "design": {"substrate": "LaBr3", "film": "MgO", "fit": 1}, "method": "One abrupt interface between two stoichiometric slabs in vacuum, at 0 K, with the film strained to the substrate. Indices are on the axes of each space group's standard setting. Each crystal was relaxed beforehand in r²SCAN+rVV10 in VASP. The learned potential PET-MAD ranked its faces and endings, and with D3 chose the arrangement, and but for magnetic metals and some other magnets set the film's thinning and inner displacements and each slab's far face, which DFT holds as they are. r²SCAN+rVV10 in our DFT code (PAW, 480 eV, dipole correction) relaxed up to 6 Å on each side of the interface, and the same atoms of each slab alone, for up to three pairs of endings. The values are those of the pair with the highest work of separation less the cost of its two cuts, which is the potential's less what the bare slabs gain in DFT. Band edges are those of the unstrained bulk crystals in HSE06, plus any spin–orbit shift from r²SCAN in VASP, lined up by the atoms' potentials in each slab's middle, and followed to the interface along any field there.", "check_against_measurements": {"summary": "The valence offsets were compared with published measurements on 103 pairs, whatever face was measured, and the conduction offsets on 40, many of them derived from measured gaps. They were 0.91 and 0.93 eV off (root mean square). Half of the valence offsets were within 0.38 eV, but 19 missed by over 1 eV, and the worst by 3.9 eV. Sorted afterwards, those with a face that is said to be made neutral by a partly filled plane, or with a warning of a field, did no better than predicting no change, and those with a gap of over 6 eV were about 1.2 eV off. The work and the dipole are unchecked. About a fifth of the library was added after this comparison: most of its magnets, ordered alloys and semimetals, every crystal of over 24 atoms, and those with Pr, Nd or a noble gas.", "properties": {"valence offset": {"bar": "missed, with a mean error in a change of 0.92 eV, against a bar of 0.35 and 1.76 for predicting no change", "least_change_taken_as_resolved": "0.95 eV"}, "conduction offset": {"bar": "missed, with a mean error in a change of 0.70 eV, against a bar of 0.35 and 1.42 for predicting no change", "least_change_taken_as_resolved": "0.95 eV"}}}, "known_limit": "Our DFT code often warns that a k-mesh, which is shifted off Γ, lacks the crystal's symmetry. For 107 bulk crystals with that warning, the HSE06 gaps were within 0.1 eV of VASP's. Its effect on the slabs is untested.", "warnings": ["Nothing tests how far the two crystals would react in time, or whether this interface could be grown. Other faces, endings or oxygen contents can give very different values."], "substrate": {"formula": "LaBr3", "space_group": "P6_3/m", "lattice_lengths_A": [7.973, 7.973, 4.515], "face": "(10-11)", "cells_in_the_ending": 1, "outer_planes_before_relaxing": "Br, Br at 0.4 Å, LaBr at 1.3 Å, LaBr at 2.1 Å", "on_the_relaxed_bare_face": "each element's outermost atom lies at a depth of 0.0 Å for Br and 1.5 Å for La", "hse06_gap_eV": 4.4, "r2scan_rvv10_gap_without_spin_orbit_coupling_eV": 3.61, "spin_orbit_coupling_included": true, "bare_ionisation_energy_eV": 7.69, "bare_electron_affinity_eV": 3.29}, "film": {"formula": "MgO", "space_group": "Fm-3m", "lattice_lengths_A": [4.185, 4.185, 4.185], "face": "(100)", "cells_in_the_ending": 1, "outer_planes_before_relaxing": "MgO, MgO at 2.1 Å", "on_the_relaxed_bare_face": "each element's outermost atom lies at a depth of 0.0 Å for O and 0.0 Å for Mg", "note": "The lattice lengths are the unstrained crystal's, and the bare levels the strained film's.", "hse06_gap_eV": 6.69, "r2scan_rvv10_gap_without_spin_orbit_coupling_eV": 5.78, "spin_orbit_coupling_included": false, "bare_ionisation_energy_eV": 6.17, "bare_electron_affinity_eV": -0.53}, "fit": "8 cells of MgO(100) on 1 of LaBr₃(10-11), with [010] along [1-210], in 65.8 Å² and 184 atoms; the film is strained by −1.4% and −4.7% in the plane and +2.0% along its normal", "values": {"valence_offset_eV": 1.49, "conduction_offset_eV": 3.78, "work_of_separation_J_per_m2": 0.2, "shortest_distance_across_A": 3.04, "interface_dipole_eV": -0.04, "alignment": "staggered (type II), with the lower conduction edge in LaBr₃ and the higher valence edge in MgO"}, "standard_errors": {}, "definitions": {"valence_offset_eV": "The film's valence edge less the substrate's.", "conduction_offset_eV": "The film's conduction edge less the substrate's.", "work_of_separation_J_per_m2": "The energy to part the interface into two relaxed slabs, with the film still strained.", "shortest_distance_across_A": "The shortest distance between an atom of the substrate and one of the film.", "interface_dipole_eV": "How far joining raises the film's levels against the substrate's, from where a common vacuum level puts them."}, "search": ["the learned potential PET-MAD, with D3's dispersion, relaxed 32 placings, and has a work of separation of 0.53 J/m² for this one", "LaBr₃ ends, before relaxing and in one cell of its face, in Br, Br at 0.4 Å, LaBr at 1.3 Å, LaBr at 2.1 Å", "MgO ends, before relaxing and in one cell of its face, in MgO, MgO at 2.1 Å"], "other_endings": [], "bonding": "shortest distance across 3.04 Å (Mg–Br, the film's atom first); contacts within 1.17 times their covalent radii and 0.7 Å of both atoms' shortest: Mg–Br 1.5 per nm² at 3.04 Å", "structure": {"cell_A": [[7.973, 0.0, 0.0], [3.987, 8.25, 0.0], [0.0, 0.0, 51.84]], "symbols": "Br Br Br La La Br Br Br Br Br Br La La Br Br Br Br Br Br La La Br Br Br Br Br Br La La Br Br Br Br Br Br La La Br Br Br Mg O Mg O Mg O Mg O Mg O Mg O Mg O Mg O Mg O Mg O Mg O Mg O Mg O Mg O Mg O Mg O Mg O Mg O Mg O Mg O Mg O Mg O Mg O Mg O Mg O Mg O Mg O Mg O Mg O Mg O Mg O Mg O Mg O Mg O Mg O Mg O Mg O Mg O Mg O Mg O Mg O Mg O Mg O Mg O Mg O Mg O Mg O Mg O Mg O Mg O Mg O Mg O Mg O Mg O Mg O Mg O Mg O Mg O Mg O Mg O Mg O Mg O Mg O Mg O Mg O Mg O Mg O Mg O Mg O Mg O Mg O Mg O", "substrate_atoms": 40, "positions_from_the_learned_potential_A": [[10.12, 4.46, 6.73], [0.5, 0.73, 6.85], [6.81, 5.68, 7.41], [4.01, 6.22, 8.25], [8.0, 3.1, 8.7], [4.86, 3.25, 8.95], [6.68, 0.31, 9.75], [9.82, 5.11, 10.2], [2.07, 1.53, 10.43], [5.3, 6.29, 10.97], [7.13, 3.33, 11.7], [3.99, 3.62, 11.9], [7.97, 0.47, 12.52], [4.83, 0.77, 12.72], [10.7, 6.06, 13.48], [1.88, 2.6, 13.91], [6.09, 7.29, 14.28], [5.25, 3.83, 14.71], [7.13, 0.86, 15.48], [3.99, 1.16, 15.67], [3.99, 6.25, 16.3], [8.82, 6.55, 16.49], [2.73, 3.59, 17.26], [1.88, 0.13, 17.69], [6.09, 4.82, 18.06], [5.25, 1.36, 18.49], [11.11, 6.64, 19.25], [7.97, 6.94, 19.45], [4.0, 3.79, 19.99], [8.83, 4.08, 20.28], [2.66, 1.11, 21.04], [5.91, 5.85, 21.55], [6.15, 2.27, 21.8], [9.26, 7.08, 22.32], [3.12, 4.14, 23.02], [7.98, 4.32, 23.18], [3.95, 1.23, 23.68], [1.28, 1.87, 24.86], [7.2, 6.77, 25.05], [5.88, 3.12, 25.16], [4.55, 4.84, 45.09], [4.55, 6.9, 45.11], [4.55, 6.9, 42.97], [4.54, 4.84, 42.95], [0.56, 0.71, 40.84], [4.55, 6.9, 40.82], [4.55, 6.9, 38.7], [6.54, 6.9, 38.7], [4.55, 4.84, 36.56], [4.55, 6.9, 36.56], [4.55, 6.9, 34.43], [10.53, 6.9, 34.43], [4.55, 4.84, 32.28], [4.55, 6.9, 32.32], [4.56, 6.9, 30.13], [4.54, 4.84, 30.19], [4.55, 4.83, 28.01], [4.55, 6.9, 28.01], [6.54, 6.9, 45.09], [2.55, 0.71, 45.11], [2.55, 0.71, 42.97], [6.54, 6.9, 42.95], [2.55, 2.78, 40.84], [2.55, 0.71, 40.82], [2.55, 0.71, 38.7], [4.55, 0.71, 38.7], [6.54, 6.9, 36.56], [2.55, 0.71, 36.56], [2.55, 0.71, 34.43], [0.56, 0.71, 34.43], [6.54, 6.9, 32.28], [2.55, 0.71, 32.32], [2.55, 0.7, 30.14], [6.54, 6.9, 30.2], [6.55, 6.89, 27.91], [2.56, 0.71, 28.03], [4.55, 0.71, 45.09], [4.55, 2.77, 45.11], [4.55, 2.77, 42.97], [4.54, 0.71, 42.95], [4.55, 4.84, 40.84], [4.55, 2.78, 40.82], [4.55, 2.78, 38.7], [6.54, 2.78, 38.7], [4.55, 0.71, 36.56], [4.55, 2.78, 36.56], [4.55, 2.78, 34.43], [2.55, 2.78, 34.43], [4.55, 0.71, 32.28], [4.54, 2.78, 32.32], [4.55, 2.78, 30.15], [4.55, 0.71, 30.2], [4.55, 0.7, 28.08], [4.52, 2.76, 28.07], [6.54, 2.77, 45.09], [6.54, 4.84, 45.11], [6.54, 4.84, 42.97], [6.54, 2.77, 42.95], [6.54, 6.9, 40.84], [6.54, 4.84, 40.82], [6.54, 4.84, 38.7], [8.53, 4.84, 38.7], [6.54, 2.78, 36.56], [6.54, 4.84, 36.56], [6.54, 4.84, 34.43], [4.55, 4.84, 34.43], [6.54, 2.78, 32.28], [6.54, 4.84, 32.32], [6.54, 4.84, 30.14], [6.53, 2.77, 30.2], [6.53, 2.78, 27.94], [6.54, 4.84, 28.06], [8.53, 4.84, 45.09], [8.53, 6.9, 45.11], [8.53, 6.9, 42.97], [8.53, 4.84, 42.95], [4.55, 0.71, 40.84], [8.53, 6.9, 40.82], [8.53, 6.9, 38.7], [10.53, 6.9, 38.7], [8.53, 4.84, 36.56], [8.53, 6.9, 36.56], [8.53, 6.9, 34.43], [6.54, 6.9, 34.43], [8.53, 4.84, 32.28], [8.53, 6.9, 32.32], [8.53, 6.9, 30.16], [8.54, 4.84, 30.2], [8.53, 4.84, 28.05], [8.55, 6.9, 28.09], [10.52, 6.9, 45.09], [6.54, 0.71, 45.11], [6.54, 0.71, 42.97], [10.52, 6.9, 42.95], [6.54, 2.78, 40.84], [6.54, 0.71, 40.82], [6.54, 0.71, 38.7], [0.56, 0.71, 38.7], [10.53, 6.9, 36.56], [6.54, 0.71, 36.56], [6.54, 0.71, 34.43], [4.55, 0.71, 34.43], [10.53, 6.9, 32.28], [6.54, 0.71, 32.32], [6.55, 0.72, 30.14], [10.53, 6.9, 30.19], [10.53, 6.9, 28.03], [6.54, 0.71, 28.02], [0.56, 0.71, 45.09], [8.53, 2.77, 45.11], [8.53, 2.77, 42.97], [0.56, 0.71, 42.95], [8.53, 4.84, 40.84], [8.53, 2.78, 40.82], [8.53, 2.78, 38.7], [2.55, 2.78, 38.7], [0.56, 0.71, 36.56], [8.53, 2.78, 36.56], [8.53, 2.78, 34.43], [6.54, 2.78, 34.43], [0.56, 0.71, 32.28], [8.53, 2.77, 32.32], [8.52, 2.77, 30.14], [0.56, 0.71, 30.19], [0.56, 0.72, 27.97], [8.52, 2.78, 28.06], [2.55, 2.77, 45.09], [2.55, 4.84, 45.11], [2.55, 4.84, 42.97], [2.55, 2.77, 42.95], [10.53, 6.9, 40.84], [2.55, 4.84, 40.82], [2.55, 4.84, 38.7], [4.55, 4.84, 38.7], [2.55, 2.78, 36.56], [2.55, 4.84, 36.56], [2.55, 4.84, 34.43], [8.53, 4.84, 34.43], [2.55, 2.77, 32.28], [2.55, 4.84, 32.32], [2.55, 4.83, 30.15], [2.55, 2.77, 30.19], [2.54, 2.77, 28.01], [2.55, 4.83, 28.02]], "relaxed_positions_A": [[10.12, 4.46, 6.73], [0.5, 0.73, 6.85], [6.81, 5.68, 7.41], [4.01, 6.22, 8.25], [8.0, 3.1, 8.7], [4.86, 3.25, 8.95], [6.68, 0.31, 9.75], [9.82, 5.11, 10.2], [2.07, 1.53, 10.43], [5.3, 6.29, 10.97], [7.13, 3.33, 11.7], [3.99, 3.62, 11.9], [7.97, 0.47, 12.52], [4.83, 0.77, 12.72], [10.7, 6.06, 13.48], [1.88, 2.6, 13.91], [6.09, 7.29, 14.28], [5.25, 3.83, 14.71], [7.13, 0.86, 15.48], [3.99, 1.16, 15.67], [3.99, 6.25, 16.3], [8.82, 6.55, 16.49], [2.73, 3.59, 17.26], [1.88, 0.13, 17.69], [6.09, 4.82, 18.06], [5.25, 1.36, 18.49], [11.11, 6.64, 19.25], [7.97, 6.94, 19.45], [3.99, 3.8, 20.08], [8.82, 4.08, 20.25], [2.67, 1.13, 21.01], [5.89, 5.89, 21.51], [6.13, 2.3, 21.73], [9.29, 7.14, 22.22], [3.12, 4.2, 23.02], [7.96, 4.34, 23.22], [3.95, 1.25, 23.73], [1.15, 1.76, 24.5], [7.25, 6.76, 24.96], [5.86, 3.12, 25.09], [4.54, 4.83, 45.14], [4.54, 6.9, 45.15], [4.54, 6.9, 43.02], [4.54, 4.83, 43.0], [0.56, 0.71, 40.89], [4.54, 6.9, 40.87], [4.55, 6.9, 38.75], [6.54, 6.9, 38.75], [4.55, 4.84, 36.61], [4.55, 6.9, 36.61], [4.55, 6.9, 34.48], [10.53, 6.9, 34.48], [4.55, 4.84, 32.34], [4.55, 6.9, 32.33], [4.55, 6.9, 30.18], [4.54, 4.84, 30.19], [4.55, 4.84, 28.05], [4.55, 6.9, 28.02], [6.54, 6.89, 45.14], [2.55, 0.71, 45.15], [2.55, 0.71, 43.02], [6.54, 6.9, 43.0], [2.55, 2.77, 40.89], [2.55, 0.71, 40.87], [2.55, 0.71, 38.75], [4.55, 0.71, 38.75], [6.54, 6.9, 36.61], [2.55, 0.71, 36.61], [2.55, 0.71, 34.48], [0.56, 0.71, 34.48], [6.54, 6.9, 32.33], [2.55, 0.71, 32.33], [2.55, 0.71, 30.19], [6.54, 6.9, 30.19], [6.54, 6.89, 28.03], [2.56, 0.71, 27.99], [4.54, 0.71, 45.14], [4.54, 2.77, 45.15], [4.54, 2.77, 43.02], [4.54, 0.71, 43.0], [4.54, 4.83, 40.89], [4.54, 2.77, 40.87], [4.55, 2.77, 38.75], [6.54, 2.77, 38.75], [4.55, 0.71, 36.61], [4.55, 2.77, 36.61], [4.55, 2.77, 34.48], [2.55, 2.77, 34.48], [4.55, 0.71, 32.34], [4.54, 2.77, 32.33], [4.55, 2.78, 30.19], [4.54, 0.71, 30.2], [4.55, 0.71, 28.11], [4.53, 2.77, 28.05], [6.54, 2.77, 45.14], [6.54, 4.83, 45.15], [6.54, 4.83, 43.02], [6.54, 2.77, 43.0], [6.54, 6.9, 40.89], [6.54, 4.83, 40.87], [6.54, 4.84, 38.75], [8.53, 4.84, 38.75], [6.54, 2.77, 36.61], [6.54, 4.84, 36.61], [6.54, 4.84, 34.48], [4.55, 4.84, 34.48], [6.54, 2.77, 32.33], [6.54, 4.84, 32.33], [6.54, 4.84, 30.18], [6.54, 2.77, 30.19], [6.54, 2.77, 28.04], [6.54, 4.84, 28.04], [8.53, 4.83, 45.14], [8.53, 6.9, 45.15], [8.53, 6.9, 43.02], [8.53, 4.83, 43.0], [4.54, 0.71, 40.89], [8.53, 6.9, 40.87], [8.53, 6.9, 38.75], [10.53, 6.9, 38.75], [8.53, 4.84, 36.61], [8.53, 6.9, 36.61], [8.53, 6.9, 34.48], [6.54, 6.9, 34.48], [8.53, 4.83, 32.34], [8.53, 6.9, 32.34], [8.53, 6.9, 30.19], [8.53, 4.83, 30.2], [8.53, 4.84, 28.09], [8.54, 6.9, 28.06], [10.52, 6.89, 45.14], [6.54, 0.71, 45.15], [6.54, 0.71, 43.02], [10.52, 6.9, 43.0], [6.54, 2.77, 40.89], [6.54, 0.71, 40.87], [6.54, 0.71, 38.75], [0.56, 0.71, 38.75], [10.53, 6.9, 36.61], [6.54, 0.71, 36.61], [6.54, 0.71, 34.48], [4.55, 0.71, 34.48], [10.53, 6.9, 32.33], [6.54, 0.71, 32.33], [6.54, 0.71, 30.19], [10.53, 6.9, 30.2], [10.53, 6.9, 28.07], [6.53, 0.71, 28.01], [0.56, 0.71, 45.14], [8.53, 2.77, 45.15], [8.53, 2.77, 43.02], [0.56, 0.71, 43.0], [8.53, 4.83, 40.89], [8.53, 2.77, 40.87], [8.53, 2.77, 38.75], [2.55, 2.77, 38.75], [0.56, 0.71, 36.61], [8.53, 2.77, 36.61], [8.53, 2.77, 34.48], [6.54, 2.77, 34.48], [0.56, 0.71, 32.34], [8.53, 2.77, 32.33], [8.53, 2.77, 30.19], [0.56, 0.71, 30.18], [0.56, 0.71, 28.03], [8.53, 2.78, 28.03], [2.55, 2.77, 45.14], [2.55, 4.83, 45.15], [2.55, 4.83, 43.02], [2.55, 2.77, 43.0], [10.52, 6.9, 40.89], [2.55, 4.83, 40.87], [2.55, 4.84, 38.75], [4.55, 4.84, 38.75], [2.55, 2.77, 36.61], [2.55, 4.84, 36.61], [2.55, 4.84, 34.48], [8.53, 4.84, 34.48], [2.55, 2.77, 32.34], [2.55, 4.84, 32.34], [2.55, 4.84, 30.19], [2.55, 2.77, 30.19], [2.55, 2.78, 28.07], [2.55, 4.84, 28.01]], "largest_force_eV_per_A": 0.011}, "run_times": ["structure search with the learned potential PET-MAD and D3 (184 atoms): 213 s on 16 vCPUs (AMD EPYC).", "r²SCAN+rVV10 potentials and edges of a bulk crystal in our DFT code, 2 runs (2 to 8 atoms): 6 to 8 s each on 16 vCPUs (AMD EPYC, Intel Xeon).", "HSE06 band edges of a bulk crystal in our DFT code, 2 runs (2 to 8 atoms): 4 to 10 s each on 16 vCPUs (AMD EPYC).", "r²SCAN+rVV10 relaxation of a slab in our DFT code, 3 runs (40 to 184 atoms): 25 to 571 s each on 16 vCPUs (AMD EPYC, Intel Xeon).", "r²SCAN+rVV10 single point of a slab in our DFT code, 3 runs (40 to 184 atoms): 40 to 335 s each on 16 vCPUs (AMD EPYC, Intel Xeon)."]}